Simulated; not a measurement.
{"material": "I-42d CuGaSe₂(110) on P-3m1 CaMg₂Sb₂(0001)", "family": "junctions of semiconductors and insulators", "design": {"substrate": "CaMg2Sb2", "film": "CuGaSe2", "fit": 1}, "method": "One abrupt interface between two stoichiometric slabs in vacuum, at 0 K, with the film strained to the substrate. Indices are on the axes of each space group's standard setting. Each crystal was relaxed beforehand in r²SCAN+rVV10 in VASP. The learned potential PET-MAD ranked its faces and endings, and with D3 chose the arrangement, and but for magnetic metals and some other magnets set the film's thinning and inner displacements and each slab's far face, which DFT holds as they are. r²SCAN+rVV10 in our DFT code (PAW, 480 eV, dipole correction) relaxed up to 6 Å on each side of the interface, and the same atoms of each slab alone, for up to three pairs of endings. The values are those of the pair with the highest work of separation less the cost of its two cuts, which is the potential's less what the bare slabs gain in DFT. Band edges are those of the unstrained bulk crystals in HSE06, plus any spin–orbit shift from r²SCAN in VASP, lined up by the atoms' potentials in each slab's middle, and followed to the interface along any field there.", "check_against_measurements": {"summary": "The valence offsets were compared with published measurements on 103 pairs, whatever face was measured, and the conduction offsets on 40, many of them derived from measured gaps. They were 0.91 and 0.93 eV off (root mean square). Half of the valence offsets were within 0.38 eV, but 19 missed by over 1 eV, and the worst by 3.9 eV. Sorted afterwards, those with a face that is said to be made neutral by a partly filled plane, or with a warning of a field, did no better than predicting no change, and those with a gap of over 6 eV were about 1.2 eV off. The work and the dipole are unchecked. About a fifth of the library was added after this comparison: most of its magnets, ordered alloys and semimetals, every crystal of over 24 atoms, and those with Pr, Nd or a noble gas.", "properties": {"valence offset": {"bar": "missed, with a mean error in a change of 0.92 eV, against a bar of 0.35 and 1.76 for predicting no change", "least_change_taken_as_resolved": "0.95 eV"}, "conduction offset": {"bar": "missed, with a mean error in a change of 0.70 eV, against a bar of 0.35 and 1.42 for predicting no change", "least_change_taken_as_resolved": "0.95 eV"}}}, "known_limit": "Our DFT code often warns that a k-mesh, which is shifted off Γ, lacks the crystal's symmetry. For 107 bulk crystals with that warning, the HSE06 gaps were within 0.1 eV of VASP's. Its effect on the slabs is untested.", "warnings": ["Nothing tests how far the two crystals would react in time, or whether this interface could be grown. Other faces, endings or oxygen contents can give very different values."], "substrate": {"formula": "CaMg2Sb2", "space_group": "P-3m1", "lattice_lengths_A": [4.652, 4.652, 7.538], "face": "(0001)", "cells_in_the_ending": 1, "outer_planes_before_relaxing": "Mg, Sb at 0.9 Å, Ca at 2.8 Å", "on_the_relaxed_bare_face": "each element's outermost atom lies at a depth of 0.0 Å for Mg, 0.6 Å for Sb and 2.6 Å for Ca", "hse06_gap_eV": 1.17, "r2scan_rvv10_gap_without_spin_orbit_coupling_eV": 1.15, "spin_orbit_coupling_included": true, "bare_ionisation_energy_eV": 3.88, "bare_electron_affinity_eV": 2.7}, "film": {"formula": "CuGaSe2", "space_group": "I-42d", "lattice_lengths_A": [5.594, 5.594, 11.04], "face": "(110)", "cells_in_the_ending": 1, "outer_planes_before_relaxing": "CuGaSe₂, CuGaSe₂ at 2.0 Å", "on_the_relaxed_bare_face": "each element's outermost atom lies at a depth of 0.0 Å for Se, 0.9 Å for Ga and 0.9 Å for Cu", "note": "The lattice lengths are the unstrained crystal's, and the bare levels the strained film's.", "hse06_gap_eV": 1.36, "r2scan_rvv10_gap_without_spin_orbit_coupling_eV": 0.59, "spin_orbit_coupling_included": true, "bare_ionisation_energy_eV": 5.59, "bare_electron_affinity_eV": 4.22}, "fit": "3 cells of CuGaSe₂(110) on 7 of CaMg₂Sb₂(0001), with [1-10] along [1-100], in 131.2 Å² and 249 atoms; the film is strained by +1.8% and −1.7% in the plane and +0.4% along its normal", "values": {"valence_offset_eV": -0.44, "conduction_offset_eV": -0.25, "work_of_separation_J_per_m2": 0.72, "shortest_distance_across_A": 2.5, "interface_dipole_eV": 1.26, "alignment": "staggered (type II), with the lower conduction edge in CuGaSe₂ and the higher valence edge in CaMg₂Sb₂"}, "standard_errors": {}, "definitions": {"valence_offset_eV": "The film's valence edge less the substrate's.", "conduction_offset_eV": "The film's conduction edge less the substrate's.", "work_of_separation_J_per_m2": "The energy to part the interface into two relaxed slabs, with the film still strained.", "shortest_distance_across_A": "The shortest distance between an atom of the substrate and one of the film.", "interface_dipole_eV": "How far joining raises the film's levels against the substrate's, from where a common vacuum level puts them."}, "search": ["the learned potential PET-MAD, with D3's dispersion, relaxed 32 placings, and has a work of separation of 0.78 J/m² for this one", "CaMg₂Sb₂ ends, before relaxing and in one cell of its face, in Mg, Sb at 0.9 Å, Ca at 2.8 Å", "CuGaSe₂ ends, before relaxing and in one cell of its face, in CuGaSe₂, CuGaSe₂ at 2.0 Å"], "other_endings": [], "bonding": "shortest distance across 2.50 Å (Se–Mg, the film's atom first); contacts within 1.17 times their covalent radii and 0.7 Å of both atoms' shortest: Se–Mg 5.3 per nm² at 2.50–2.80 Å, Cu–Sb 1.5 per nm² at 2.67 Å, Ga–Sb 2.3 per nm² at 2.68–2.82 Å, Cu–Mg 2.3 per nm² at 2.88–3.02 Å, Ga–Mg 0.8 per nm² at 3.04 Å", "structure": {"cell_A": [[0.0, 8.057, 0.0], [-16.281, -4.029, 0.0], [0.0, 0.0, 57.6]], "symbols": "Mg Sb Ca Sb Mg Mg Sb Ca Sb Mg Mg Sb Ca Sb Mg Mg Sb Ca Sb Mg Mg Sb Ca Sb Mg Mg Sb Ca Sb Mg Mg Sb Ca Sb Mg Mg Sb Ca Sb Mg Mg Sb Ca Sb Mg Mg Sb Ca Sb Mg Mg Sb Ca Sb Mg Mg Sb Ca Sb Mg Mg Sb Ca Sb Mg Mg Sb Ca Sb Mg Mg Sb Ca Sb Mg Mg Sb Ca Sb Mg Mg Sb Ca Sb Mg Mg Sb Ca Sb Mg Mg Sb Ca Sb Mg Mg Sb Ca Sb Mg Mg Sb Ca Sb Mg Se Cu Ga Se Se Cu Ga Se Se Cu Ga Se Se Cu Ga Se Se Cu Ga Se Se Cu Ga Se Se Cu Ga Se Se Cu Ga Se Se Cu Ga Se Se Cu Ga Se Se Cu Ga Se Se Cu Ga Se Se Cu Ga Se Se Cu Ga Se Se Cu Ga Se Se Cu Ga Se Se Cu Ga Se Se Cu Ga Se Se Cu Ga Se Se Cu Ga Se Se Cu Ga Se Se Cu Ga Se Se Cu Ga Se Se Cu Ga Se Se Cu Ga Se Se Cu Ga Se Se Cu Ga Se Se Cu Ga Se Se Cu Ga Se Se Cu Ga Se Se Cu Ga Se Se Cu Ga Se Se Cu Ga Se Se Cu Ga Se Se Cu Ga Se Se Cu Ga Se", "substrate_atoms": 105, "positions_from_the_learned_potential_A": [[-11.63, 1.35, 6.51], [-13.96, 2.69, 7.1], [-13.95, 0.0, 9.06], [-11.63, 1.34, 10.88], [-13.96, 2.69, 11.81], [-11.63, 1.34, 13.79], [-13.96, 2.69, 14.72], [-13.96, -0.0, 16.57], [-11.63, 1.34, 18.42], [-13.96, 2.69, 19.35], [-11.63, 1.34, 21.33], [-13.93, 2.66, 22.3], [-14.07, -0.06, 24.15], [-11.3, 1.27, 26.33], [-13.74, 2.66, 26.74], [-6.98, 1.35, 6.51], [-9.3, 2.69, 7.1], [-9.3, 0.0, 9.06], [-6.98, 1.34, 10.88], [-9.3, 2.69, 11.81], [-6.98, 1.34, 13.79], [-9.3, 2.69, 14.72], [-9.3, 0.0, 16.57], [-6.98, 1.34, 18.42], [-9.3, 2.69, 19.35], [-6.98, 1.34, 21.33], [-9.32, 2.7, 22.25], [-9.26, 0.04, 24.09], [-6.81, 1.4, 25.69], [-8.93, 2.87, 26.56], [-9.31, 5.38, 6.51], [-11.63, -1.34, 7.1], [-11.63, 4.03, 9.06], [-9.3, 5.37, 10.88], [-11.63, -1.34, 11.81], [-9.3, 5.37, 13.79], [-11.63, -1.34, 14.72], [-11.63, 4.03, 16.57], [-9.3, 5.37, 18.42], [-11.63, -1.34, 19.35], [-9.3, 5.37, 21.33], [-11.65, -1.33, 22.3], [-11.62, 4.03, 24.15], [-9.52, 5.48, 25.92], [-11.94, -1.46, 27.03], [-2.33, 1.35, 6.51], [-4.65, 2.69, 7.1], [-4.65, 0.0, 9.06], [-2.33, 1.34, 10.88], [-4.65, 2.69, 11.81], [-2.33, 1.34, 13.79], [-4.65, 2.69, 14.72], [-4.65, 0.0, 16.57], [-2.33, 1.34, 18.42], [-4.65, 2.69, 19.35], [-2.33, 1.34, 21.33], [-4.65, 2.71, 22.21], [-4.66, 0.02, 24.01], [-2.29, 1.33, 25.48], [-4.47, 2.55, 26.7], [-4.65, 5.38, 6.51], [-6.98, -1.34, 7.1], [-6.97, 4.03, 9.06], [-4.65, 5.37, 10.88], [-6.98, -1.34, 11.81], [-4.65, 5.37, 13.79], [-6.98, -1.34, 14.72], [-6.98, 4.03, 16.57], [-4.65, 5.37, 18.42], [-6.98, -1.34, 19.35], [-4.65, 5.37, 21.33], [-6.98, -1.35, 22.24], [-6.97, 4.06, 24.05], [-4.79, 5.42, 26.13], [-7.2, -1.1, 26.82], [-13.96, -2.68, 6.51], [-0.0, 2.69, 7.1], [-16.28, -4.03, 9.06], [-13.96, -2.69, 10.88], [0.0, 2.69, 11.81], [-13.96, -2.69, 13.79], [0.0, 2.69, 14.72], [0.0, 0.0, 16.57], [-13.96, -2.69, 18.42], [0.0, 2.69, 19.35], [-13.96, -2.69, 21.33], [-16.27, -1.34, 22.22], [-0.0, 7.98, 24.02], [-14.33, -2.68, 26.01], [-0.7, 2.85, 27.12], [-0.0, 5.38, 6.51], [-2.33, 6.72, 7.1], [-2.32, 4.03, 9.06], [0.0, 5.37, 10.88], [-2.33, 6.71, 11.81], [0.0, 5.37, 13.79], [-2.33, 6.71, 14.72], [-2.33, 4.03, 16.57], [0.0, 5.37, 18.42], [-2.33, 6.71, 19.35], [0.0, 5.37, 21.33], [-2.33, 6.69, 22.23], [-2.26, 4.04, 24.05], [-16.21, 1.3, 26.15], [-2.23, 6.87, 26.62], [-0.13, 5.18, 50.75], [-6.56, 3.28, 50.17], [-6.54, -0.97, 50.19], [-5.58, 5.19, 51.09], [-3.0, 7.17, 48.74], [-4.56, 5.23, 48.94], [-9.67, 5.23, 48.75], [-2.99, 3.27, 48.73], [-5.68, 5.2, 46.79], [-7.0, -0.83, 46.78], [-7.02, 3.16, 46.77], [-0.22, 5.2, 46.75], [-2.95, 3.18, 44.8], [-9.72, 5.2, 44.78], [-4.29, 5.2, 44.79], [-2.95, 7.23, 44.77], [-0.24, 5.22, 42.81], [-7.01, 3.19, 42.8], [-7.01, -0.84, 42.8], [-5.66, 5.19, 42.79], [-2.95, 7.21, 40.83], [-4.3, 5.2, 40.81], [-9.72, 5.2, 40.81], [-2.95, 3.2, 40.8], [-5.67, 5.22, 38.84], [-7.01, -0.84, 38.83], [-7.01, 3.19, 38.83], [-0.24, 5.19, 38.81], [-2.95, 3.18, 36.85], [-9.72, 5.2, 36.84], [-4.29, 5.2, 36.84], [-2.95, 7.23, 36.83], [-0.24, 5.22, 34.87], [-7.01, 3.19, 34.86], [-7.01, -0.84, 34.86], [-5.66, 5.19, 34.84], [-2.92, 7.22, 32.87], [-4.33, 5.25, 32.81], [-9.75, 5.22, 32.84], [-2.98, 3.22, 32.87], [-5.69, 5.21, 30.8], [-7.05, -0.88, 30.97], [-7.05, 3.2, 30.91], [-0.25, 5.14, 30.81], [-2.85, 3.28, 28.83], [-3.96, 1.35, 29.47], [-4.33, 5.24, 28.76], [-2.99, 7.29, 29.05], [-10.99, 5.18, 50.75], [-1.14, 7.31, 50.17], [-1.11, 3.05, 50.19], [-0.15, 1.16, 51.09], [-13.85, -0.89, 48.74], [-15.41, -2.82, 48.94], [-4.24, 1.2, 48.75], [-13.84, 3.27, 48.73], [-0.25, 1.17, 46.79], [-1.57, 3.2, 46.78], [-1.6, 7.19, 46.77], [-11.07, 5.2, 46.75], [-13.8, 3.18, 44.8], [-4.3, 1.18, 44.78], [-15.15, -2.85, 44.79], [-13.81, -0.83, 44.77], [-11.09, 5.22, 42.81], [-1.58, 7.22, 42.8], [-1.58, 3.19, 42.8], [-0.24, 1.17, 42.79], [-13.8, -0.85, 40.83], [-15.15, -2.85, 40.81], [-4.29, 1.18, 40.81], [-13.81, 3.2, 40.8], [-0.24, 1.19, 38.84], [-1.58, 3.19, 38.83], [-1.58, 7.22, 38.83], [-11.09, 5.19, 38.81], [-13.8, 3.18, 36.85], [-4.3, 1.18, 36.84], [-15.15, -2.85, 36.84], [-13.81, -0.83, 36.83], [-11.09, 5.22, 34.87], [-1.58, 7.22, 34.86], [-1.58, 3.19, 34.86], [-0.24, 1.17, 34.84], [-13.86, -0.87, 32.95], [-15.25, -2.85, 32.77], [-4.28, 1.19, 32.89], [-13.87, 3.23, 32.92], [-0.18, 1.23, 30.68], [-1.61, 3.12, 30.93], [-1.46, 7.23, 30.92], [-11.07, 5.25, 30.8], [-13.79, 3.07, 29.21], [-15.29, 1.15, 28.66], [-14.8, -2.92, 28.73], [-13.67, -0.76, 29.01], [-5.56, 1.15, 50.75], [-11.99, -0.75, 50.17], [-11.96, 3.05, 50.19], [-11.01, 1.16, 51.09], [-8.42, 3.14, 48.74], [-9.99, 1.21, 48.94], [-15.1, 1.2, 48.75], [-8.42, -0.76, 48.73], [-11.11, 1.17, 46.79], [-12.43, 3.2, 46.78], [-12.45, -0.86, 46.77], [-5.64, 1.17, 46.75], [-8.38, -0.85, 44.8], [-15.15, 1.18, 44.78], [-9.72, 1.18, 44.79], [-8.38, 3.2, 44.77], [-5.67, 1.19, 42.81], [-12.44, -0.84, 42.8], [-12.44, 3.19, 42.8], [-11.09, 1.17, 42.79], [-8.38, 3.18, 40.83], [-9.72, 1.18, 40.81], [-15.15, 1.18, 40.81], [-8.38, -0.83, 40.8], [-11.09, 1.19, 38.84], [-12.44, 3.19, 38.83], [-12.44, -0.84, 38.83], [-5.66, 1.17, 38.81], [-8.38, -0.85, 36.85], [-15.15, 1.18, 36.84], [-9.72, 1.18, 36.84], [-8.38, 3.2, 36.83], [-5.67, 1.19, 34.87], [-12.44, -0.84, 34.86], [-12.44, 3.19, 34.86], [-11.09, 1.17, 34.84], [-8.38, 3.22, 32.92], [-9.68, 1.21, 32.9], [-15.17, 1.17, 32.85], [-8.4, -0.82, 32.91], [-11.11, 1.21, 30.99], [-12.34, 3.26, 31.1], [-12.42, -0.79, 31.05], [-5.74, 1.16, 30.94], [-8.41, -0.7, 29.04], [-9.68, 5.37, 28.6], [-9.98, 1.12, 28.83], [-8.64, 3.21, 29.1]], "relaxed_positions_A": [[-11.63, 1.35, 6.51], [-13.96, 2.69, 7.1], [-13.95, 0.0, 9.06], [-11.63, 1.34, 10.88], [-13.96, 2.69, 11.81], [-11.63, 1.34, 13.79], [-13.96, 2.69, 14.72], [-13.96, 0.0, 16.57], [-11.63, 1.34, 18.42], [-13.96, 2.69, 19.35], [-11.63, 1.34, 21.33], [-13.93, 2.66, 22.3], [-14.06, -0.06, 24.14], [-11.29, 1.28, 26.36], [-13.74, 2.67, 26.76], [-6.98, 1.35, 6.51], [-9.3, 2.69, 7.1], [-9.3, 0.0, 9.06], [-6.98, 1.34, 10.88], [-9.3, 2.69, 11.81], [-6.98, 1.34, 13.79], [-9.3, 2.69, 14.72], [-9.3, 0.0, 16.57], [-6.98, 1.34, 18.42], [-9.3, 2.69, 19.35], [-6.98, 1.34, 21.33], [-9.32, 2.69, 22.25], [-9.27, 0.04, 24.11], [-6.81, 1.39, 25.71], [-8.91, 2.87, 26.61], [-9.31, 5.38, 6.51], [-11.63, -1.34, 7.1], [-11.63, 4.03, 9.06], [-9.3, 5.37, 10.88], [-11.63, -1.34, 11.81], [-9.3, 5.37, 13.79], [-11.63, -1.34, 14.72], [-11.63, 4.03, 16.57], [-9.3, 5.37, 18.42], [-11.63, -1.34, 19.35], [-9.3, 5.37, 21.33], [-11.65, -1.33, 22.29], [-11.62, 4.03, 24.12], [-9.52, 5.46, 25.9], [-11.9, -1.46, 27.08], [-2.33, 1.35, 6.51], [-4.65, 2.69, 7.1], [-4.65, 0.0, 9.06], [-2.33, 1.34, 10.88], [-4.65, 2.69, 11.81], [-2.33, 1.34, 13.79], [-4.65, 2.69, 14.72], [-4.65, 0.0, 16.57], [-2.33, 1.34, 18.42], [-4.65, 2.69, 19.35], [-2.33, 1.34, 21.33], [-4.65, 2.71, 22.22], [-4.66, 0.02, 24.02], [-2.29, 1.33, 25.52], [-4.48, 2.54, 26.74], [-4.65, 5.38, 6.51], [-6.98, -1.34, 7.1], [-6.97, 4.03, 9.06], [-4.65, 5.37, 10.88], [-6.98, -1.34, 11.81], [-4.65, 5.37, 13.79], [-6.98, -1.34, 14.72], [-6.98, 4.03, 16.57], [-4.65, 5.37, 18.42], [-6.98, -1.34, 19.35], [-4.65, 5.37, 21.33], [-6.98, -1.35, 22.24], [-6.97, 4.05, 24.06], [-4.8, 5.41, 26.16], [-7.23, -1.12, 26.83], [-13.96, -2.68, 6.51], [-0.0, 2.69, 7.1], [-16.28, -4.03, 9.06], [-13.96, -2.69, 10.88], [0.0, 2.69, 11.81], [-13.96, -2.69, 13.79], [0.0, 2.69, 14.72], [0.0, 0.0, 16.57], [-13.96, -2.69, 18.42], [0.0, 2.69, 19.35], [-13.96, -2.69, 21.33], [-16.27, -1.34, 22.21], [-0.0, 7.99, 24.03], [-14.29, -2.68, 25.99], [-0.67, 2.85, 27.14], [-0.0, 5.38, 6.51], [-2.33, 6.72, 7.1], [-2.32, 4.03, 9.06], [0.0, 5.37, 10.88], [-2.33, 6.71, 11.81], [0.0, 5.37, 13.79], [-2.33, 6.71, 14.72], [-2.33, 4.03, 16.57], [0.0, 5.37, 18.42], [-2.33, 6.71, 19.35], [0.0, 5.37, 21.33], [-2.33, 6.69, 22.24], [-2.27, 4.03, 24.05], [-16.21, 1.31, 26.15], [-2.24, 6.87, 26.66], [-0.14, 5.2, 50.77], [-6.57, 3.29, 50.19], [-6.54, -0.96, 50.21], [-5.59, 5.2, 51.11], [-3.0, 7.19, 48.75], [-4.56, 5.25, 48.96], [-9.68, 5.24, 48.77], [-3.0, 3.29, 48.75], [-5.69, 5.21, 46.81], [-7.0, -0.82, 46.8], [-7.03, 3.18, 46.79], [-0.22, 5.21, 46.77], [-2.96, 3.2, 44.82], [-9.73, 5.22, 44.8], [-4.3, 5.22, 44.8], [-2.96, 7.25, 44.79], [-0.24, 5.23, 42.83], [-7.01, 3.21, 42.82], [-7.01, -0.82, 42.82], [-5.67, 5.21, 42.8], [-2.96, 7.22, 40.84], [-4.3, 5.22, 40.83], [-9.73, 5.22, 40.83], [-2.96, 3.22, 40.82], [-5.67, 5.23, 38.86], [-7.01, -0.82, 38.85], [-7.01, 3.21, 38.84], [-0.24, 5.21, 38.83], [-2.96, 3.2, 36.87], [-9.73, 5.22, 36.86], [-4.3, 5.22, 36.86], [-2.96, 7.25, 36.85], [-0.24, 5.23, 34.88], [-7.01, 3.21, 34.87], [-7.01, -0.82, 34.87], [-5.67, 5.21, 34.86], [-2.92, 7.22, 32.89], [-4.32, 5.25, 32.83], [-9.76, 5.22, 32.84], [-2.98, 3.23, 32.88], [-5.69, 5.22, 30.82], [-7.03, -0.86, 30.98], [-7.04, 3.21, 30.93], [-0.26, 5.14, 30.83], [-2.83, 3.31, 28.85], [-3.94, 1.39, 29.49], [-4.32, 5.24, 28.78], [-3.0, 7.3, 29.08], [-10.99, 5.2, 50.77], [-1.14, 7.32, 50.19], [-1.12, 3.07, 50.21], [-0.16, 1.17, 51.11], [-13.86, -0.87, 48.75], [-15.42, -2.81, 48.96], [-4.25, 1.22, 48.77], [-13.85, 3.29, 48.75], [-0.26, 1.19, 46.81], [-1.58, 3.21, 46.8], [-1.6, 7.21, 46.79], [-11.08, 5.21, 46.77], [-13.81, 3.2, 44.82], [-4.3, 1.19, 44.8], [-15.15, -2.84, 44.8], [-13.81, -0.81, 44.79], [-11.1, 5.23, 42.83], [-1.59, 7.24, 42.82], [-1.59, 3.21, 42.82], [-0.24, 1.18, 42.8], [-13.81, -0.83, 40.84], [-15.16, -2.84, 40.83], [-4.3, 1.19, 40.83], [-13.81, 3.22, 40.82], [-0.24, 1.2, 38.86], [-1.59, 3.21, 38.85], [-1.59, 7.23, 38.84], [-11.1, 5.21, 38.83], [-13.81, 3.2, 36.87], [-4.3, 1.19, 36.86], [-15.15, -2.84, 36.86], [-13.81, -0.81, 36.85], [-11.1, 5.23, 34.88], [-1.59, 7.24, 34.87], [-1.59, 3.21, 34.87], [-0.24, 1.18, 34.86], [-13.87, -0.86, 32.97], [-15.23, -2.84, 32.79], [-4.28, 1.18, 32.91], [-13.86, 3.23, 32.93], [-0.17, 1.23, 30.71], [-1.62, 3.13, 30.94], [-1.46, 7.25, 30.94], [-11.08, 5.26, 30.8], [-13.8, 3.05, 29.24], [-15.3, 1.17, 28.65], [-14.78, -2.93, 28.73], [-13.69, -0.75, 29.03], [-5.57, 1.17, 50.77], [-11.99, -0.73, 50.19], [-11.97, 3.07, 50.21], [-11.01, 1.17, 51.11], [-8.43, 3.16, 48.75], [-9.99, 1.22, 48.96], [-15.1, 1.22, 48.77], [-8.42, -0.74, 48.75], [-11.11, 1.19, 46.81], [-12.43, 3.21, 46.8], [-12.46, -0.85, 46.79], [-5.65, 1.18, 46.77], [-8.38, -0.83, 44.82], [-15.16, 1.19, 44.8], [-9.73, 1.19, 44.8], [-8.38, 3.22, 44.79], [-5.67, 1.2, 42.83], [-12.44, -0.82, 42.82], [-12.44, 3.21, 42.82], [-11.1, 1.18, 42.8], [-8.38, 3.2, 40.84], [-9.73, 1.19, 40.83], [-15.15, 1.19, 40.83], [-8.38, -0.81, 40.82], [-11.1, 1.2, 38.86], [-12.44, 3.21, 38.85], [-12.44, -0.82, 38.84], [-5.67, 1.18, 38.83], [-8.38, -0.83, 36.87], [-15.16, 1.19, 36.86], [-9.73, 1.19, 36.86], [-8.38, 3.22, 36.85], [-5.67, 1.2, 34.88], [-12.44, -0.82, 34.87], [-12.44, 3.21, 34.87], [-11.1, 1.18, 34.86], [-8.38, 3.22, 32.94], [-9.68, 1.21, 32.92], [-15.17, 1.18, 32.86], [-8.4, -0.81, 32.91], [-11.11, 1.21, 31.0], [-12.33, 3.25, 31.11], [-12.42, -0.79, 31.07], [-5.73, 1.16, 30.95], [-8.41, -0.71, 29.07], [-9.7, 5.37, 28.57], [-9.98, 1.11, 28.84], [-8.65, 3.23, 29.14]], "largest_force_eV_per_A": 0.024}, "run_times": ["structure search with the learned potential PET-MAD and D3 (249 atoms): 495 s on 16 vCPUs (AMD EPYC).", "r²SCAN+rVV10 potentials and edges of a bulk crystal in our DFT code, 2 runs (5 to 8 atoms): 6 to 7 s each on 16 vCPUs (AMD EPYC, Intel Xeon).", "HSE06 band edges of a bulk crystal in our DFT code, 2 runs (5 to 8 atoms): 7 to 14 s each on 16 vCPUs (AMD EPYC).", "r²SCAN+rVV10 relaxation of a slab in our DFT code, 3 runs (105 to 249 atoms): 105 to 1,562 s each on 16 vCPUs (Intel Xeon).", "r²SCAN+rVV10 single point of a slab in our DFT code (249 atoms): 609 s on 60 vCPUs (Intel Xeon).", "r²SCAN+rVV10 single point of a slab in our DFT code, 2 runs (105 to 144 atoms): 163 to 595 s each on 16 vCPUs (Intel Xeon)."]}